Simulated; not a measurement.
{"material": "Fd-3m LaNi₂(100) on P6₃mc AlN(11-20)", "family": "metals on semiconductors and insulators", "design": {"substrate": "AlN", "film": "LaNi2", "fit": 1}, "method": "One abrupt interface between two stoichiometric slabs in vacuum, at 0 K, with the film strained to the substrate. Indices are on the axes of each space group's standard setting. Each crystal was relaxed beforehand in r²SCAN+rVV10 in VASP. The learned potential PET-MAD ranked its faces and endings, and with D3 chose the arrangement, and but for magnetic metals and some other magnets set the film's thinning and inner displacements and each slab's far face, which DFT holds as they are. r²SCAN+rVV10 in our DFT code (PAW, 480 eV, dipole correction) relaxed up to 6 Å on each side of the interface, and the same atoms of each slab alone, for up to three pairs of endings. The values are those of the pair with the highest work of separation less the cost of its two cuts, which is the potential's less what the bare slabs gain in DFT. Band edges are those of the unstrained bulk crystals in HSE06, plus any spin–orbit shift from r²SCAN in VASP, lined up by the atoms' potentials in each slab's middle, and followed to the interface along any field there.", "check_against_measurements": {"summary": "The barriers were compared with published measurements on 249 pairs, whatever face was measured and with a pair's two barriers related by its measured gap, and were 0.45 eV off for electrons and 0.53 for holes (root mean square), with the largest misses on wide gaps. Their differences between two substrates under one metal beat predicting none, though for electrons only narrowly without the gaps of over 5 eV, but those between two metals on one substrate didn't: they were 0.44 eV off against 0.38, though 70% of those measured at 0.2 eV or more had the right sign. The works were compared with those of 62 pairs, mostly from liquid drops on ceramics or glass and then raised by 28% (the median by which the solid metals' calculated surface energies exceed their liquids' measured surface tensions), and were 0.76 J/m² too high on average, most of all on nitrides, SiC and diamond, and their differences were worse than predicting none (1.04 against 0.54 J/m²). The dipole is unchecked. Where two metals' barriers were calculated to differ by 0.65 eV or more, the measured difference was typically a third of that, so a ranking of metals is the calculation's, and may not hold in real contacts. The 25 electron barriers that were calculated at 0.6 eV or less, with 1.5 eV or more for holes, were 0.5 eV too low on average. About a fifth of the library was added after this comparison: most of its magnets, ordered alloys and semimetals, every crystal of over 24 atoms, and those with Pr, Nd or a noble gas. Eleven electron barriers with those metals, seven of them Cr's, were then 0.77 eV off, or 0.43 without Cr on BN, which was 2.2 eV too low. Three more were stopped unfinished.", "properties": {"electron barrier": {"bar": "missed, with an error in a change of substrate of 0.63 eV, against a bar of 0.40 and 1.31 for predicting no change", "least_change_taken_as_resolved": "0.65 eV"}, "hole barrier": {"bar": "missed, with an error in a change of substrate of 0.80 eV, against a bar of 0.40 and 1.71 for predicting no change", "least_change_taken_as_resolved": "0.8 eV"}}, "failed": {"a barrier's change between two metals on one substrate": "an error of 0.44 eV, against a bar of 0.40 and 0.38 for predicting no change", "work of separation": "an error in a change of 1.04 J/m², against a bar of 0.45 and 0.54 for predicting no change"}}, "known_limit": "Against measurements of liquid metals on crystals with a gap, this method's works of separation did worse than predicting no change. They are those of ideal, clean faces, and can be many times the measured ones, above all on diamond, SiC and nitrides.", "warnings": ["Nothing tests how far the two crystals would react in time, or whether this interface could be grown. Other faces, endings or oxygen contents can give very different values."], "caution": "Some of these results are doubtful; see the notes after them.", "substrate": {"formula": "AlN", "space_group": "P6_3mc", "lattice_lengths_A": [3.102, 3.102, 4.972], "face": "(11-20)", "cells_in_the_ending": 1, "outer_planes_before_relaxing": "Al₂N₂, Al₂N₂ at 1.6 Å", "on_the_relaxed_bare_face": "each element's outermost atom lies at a depth of 0.0 Å for N and 0.2 Å for Al", "hse06_gap_eV": 5.64, "r2scan_rvv10_gap_without_spin_orbit_coupling_eV": 4.88, "spin_orbit_coupling_included": false, "bare_ionisation_energy_eV": 6.85, "bare_electron_affinity_eV": 1.2}, "film": {"formula": "LaNi2", "space_group": "Fd-3m", "lattice_lengths_A": [7.277, 7.277, 7.277], "face": "(100)", "cells_in_the_ending": 1, "outer_planes_before_relaxing": "La, Ni at 0.9 Å, Ni₂ at 2.7 Å (the cut goes through a plane of Ni₂, and leaves it partly filled, with Ni)", "on_the_relaxed_bare_face": "each element's outermost atom lies at a depth of 0.0 Å for Ni and 0.0 Å for La", "note": "The lattice lengths are the unstrained crystal's, and the bare levels the strained film's.", "bare_work_function_eV": 3.14}, "fit": "1 cell of LaNi₂(100) on 1 of AlN(11-20), with [01-1] along [0001], in 26.7 Å² and 69 atoms; the film is strained by +4.4% and −3.4% in the plane and −0.7% along its normal", "values": {"electron_barrier_eV": 2.57, "hole_barrier_eV": 3.08, "work_of_separation_J_per_m2": 2.3, "shortest_distance_across_A": 1.9, "interface_dipole_eV": -0.63}, "standard_errors": {"work_of_separation_J_per_m2": 0.04, "electron_barrier_eV": 0.03, "hole_barrier_eV": 0.03, "interface_dipole_eV": 0.12, "shortest_distance_across_A": 0.03}, "definitions": {"electron_barrier_eV": "The substrate's conduction edge less the Fermi level.", "hole_barrier_eV": "The Fermi level less the substrate's valence edge.", "work_of_separation_J_per_m2": "The energy to part the interface into two relaxed slabs, with the film still strained.", "shortest_distance_across_A": "The shortest distance between an atom of the substrate and one of the film.", "interface_dipole_eV": "How far joining raises the film's levels against the substrate's, from where a common vacuum level puts them.", "standard_errors": "Rough allowances for tied endings, a field in a slab, charge in r²SCAN's bands or a semimetal's gap on the k-mesh. They aren't statistical, and leave out the method's own error."}, "search": ["the learned potential PET-MAD, with D3's dispersion, relaxed 32 placings of 3 pairs of endings, and has a work of separation of 2.34 J/m² for this one", "AlN ends, before relaxing and in one cell of its face, in Al₂N₂, Al₂N₂ at 1.6 Å", "LaNi₂ ends, before relaxing and in one cell of its face, in La, Ni at 0.9 Å, Ni₂ at 2.7 Å (the cut goes through a plane of Ni₂, and leaves it partly filled, with Ni)"], "other_endings": ["in the same DFT with LaNi₂ ending in Ni₂, La at 0.9 Å, Ni₂ at 1.8 Å, La at 2.7 Å, which ranks 0.03 J/m² behind: electron barrier 2.62 eV, hole barrier 3.02 eV, dipole −0.38 eV and work of separation 2.23 J/m², with a bare work function of 3.44 eV for LaNi₂ and Ni–N nearest across (its joined cell's furthest atom, of La, moved 0.53 Å)", "in the same DFT with LaNi₂ ending in La, Ni₂ at 0.9 Å, La at 1.8 Å, Ni₂ at 2.7 Å, which ranks 0.89 J/m² behind: electron barrier 2.41 eV, hole barrier 3.24 eV, dipole −0.81 eV and work of separation 1.20 J/m², with a bare work function of 2.80 eV for LaNi₂ and Ni–N nearest across (its joined cell's furthest atom, of La, moved 0.41 Å; less sure, for a rearranged bare slab)", "another pair of endings ties with the first, in this ranking or in the potential's alone, so its values could have come first"], "bonding": "shortest distance across 1.90 Å (Ni–N, the film's atom first); contacts within 1.17 times their covalent radii and 0.7 Å of both atoms' shortest: Ni–N 3.7 per nm² at 1.90 Å, La–N 3.7 per nm² at 2.35 Å, Ni–Al 3.7 per nm² at 2.54 Å", "structure": {"cell_A": [[4.972, 0.0, 0.0], [0.0, 5.372, 0.0], [0.0, 0.0, 44.8]], "symbols": "Al Al N N Al Al N N Al Al N N Al Al N N Al Al N N Al Al N N Al Al N N Al Al N N Al Al N N Al Al N N Al Al N N Al Al N N La Ni Ni Ni La Ni Ni La Ni Ni La Ni Ni La Ni Ni La Ni Ni Ni La", "substrate_atoms": 48, "positions_from_the_learned_potential_A": [[4.87, 0.73, 6.86], [2.38, 4.64, 6.85], [3.11, 0.9, 6.69], [0.62, 4.48, 6.69], [0.0, 3.57, 8.17], [2.49, 1.8, 8.17], [3.08, 3.58, 8.2], [0.59, 1.79, 8.21], [4.96, 0.89, 9.78], [2.48, 4.48, 9.78], [3.06, 0.91, 9.76], [0.58, 4.47, 9.76], [4.96, 3.58, 11.32], [2.48, 1.79, 11.32], [3.07, 3.58, 11.31], [0.58, 1.79, 11.31], [4.96, 0.9, 12.86], [2.48, 4.48, 12.86], [3.07, 0.9, 12.86], [0.58, 4.48, 12.86], [4.96, 3.58, 14.41], [2.48, 1.79, 14.41], [3.07, 3.58, 14.41], [0.58, 1.79, 14.41], [4.96, 0.9, 15.96], [2.48, 4.48, 15.96], [3.07, 0.9, 15.96], [0.58, 4.48, 15.96], [4.96, 3.58, 17.52], [2.48, 1.79, 17.52], [3.07, 3.58, 17.52], [0.58, 1.79, 17.52], [4.96, 0.89, 19.05], [2.48, 4.48, 19.05], [3.07, 0.89, 19.07], [0.58, 4.48, 19.07], [4.96, 3.58, 20.6], [2.47, 1.8, 20.6], [3.07, 3.59, 20.62], [0.58, 1.79, 20.61], [4.95, 0.89, 22.15], [2.47, 4.49, 22.15], [3.07, 0.89, 22.18], [0.58, 4.49, 22.18], [4.92, 3.55, 23.65], [2.44, 1.86, 23.64], [3.09, 3.59, 23.68], [0.61, 1.86, 23.6], [0.18, 4.04, 38.11], [2.69, 4.48, 37.63], [3.97, 4.12, 35.7], [1.39, 4.12, 35.71], [2.67, 1.46, 35.69], [0.19, 0.19, 34.14], [0.19, 2.65, 34.15], [2.68, 4.13, 33.36], [1.46, 1.43, 32.43], [3.89, 1.43, 32.43], [0.19, 4.11, 31.48], [2.69, 2.74, 30.62], [2.69, 0.12, 30.6], [0.23, 1.43, 29.75], [3.86, 4.12, 28.86], [1.45, 4.13, 28.87], [2.75, 1.59, 27.75], [0.15, 0.01, 27.24], [0.19, 2.94, 27.1], [0.7, 1.3, 25.41], [2.57, 4.42, 25.85]], "relaxed_positions_A": [[4.87, 0.73, 6.86], [2.38, 4.64, 6.85], [3.11, 0.9, 6.69], [0.62, 4.48, 6.69], [0.0, 3.57, 8.17], [2.49, 1.8, 8.17], [3.08, 3.58, 8.2], [0.59, 1.79, 8.21], [4.96, 0.89, 9.78], [2.48, 4.48, 9.78], [3.06, 0.91, 9.76], [0.58, 4.47, 9.76], [4.96, 3.58, 11.32], [2.48, 1.79, 11.32], [3.07, 3.58, 11.31], [0.58, 1.79, 11.31], [4.96, 0.9, 12.86], [2.48, 4.48, 12.86], [3.07, 0.9, 12.86], [0.58, 4.48, 12.86], [4.96, 3.58, 14.41], [2.48, 1.79, 14.41], [3.07, 3.58, 14.41], [0.58, 1.79, 14.41], [4.96, 0.9, 15.96], [2.48, 4.48, 15.96], [3.07, 0.9, 15.96], [0.58, 4.48, 15.96], [4.96, 3.58, 17.52], [2.48, 1.79, 17.52], [3.07, 3.58, 17.52], [0.58, 1.79, 17.52], [4.96, 0.89, 19.06], [2.48, 4.48, 19.07], [3.06, 0.9, 19.07], [0.58, 4.47, 19.07], [4.96, 3.58, 20.62], [2.47, 1.8, 20.62], [3.06, 3.59, 20.62], [0.58, 1.79, 20.6], [4.96, 0.89, 22.16], [2.47, 4.49, 22.18], [3.08, 0.89, 22.18], [0.59, 4.49, 22.18], [4.95, 3.57, 23.71], [2.46, 1.85, 23.68], [3.09, 3.6, 23.7], [0.62, 1.86, 23.58], [0.19, 4.0, 38.14], [2.7, 4.44, 37.65], [3.98, 4.08, 35.73], [1.4, 4.08, 35.73], [2.68, 1.42, 35.72], [0.21, 0.15, 34.16], [0.2, 2.61, 34.17], [2.69, 4.08, 33.38], [1.47, 1.39, 32.45], [3.9, 1.39, 32.45], [0.2, 4.07, 31.5], [2.72, 2.73, 30.64], [2.72, 0.09, 30.62], [0.28, 1.39, 29.77], [3.9, 4.12, 28.87], [1.48, 4.12, 28.89], [2.81, 1.62, 27.78], [0.2, -0.01, 27.21], [0.22, 2.98, 27.1], [0.68, 1.37, 25.41], [2.62, 4.44, 25.85]], "largest_force_eV_per_A": 0.071}, "notes_on_the_results": {"warnings": ["The joined cell has rearranged, moving an atom of La in LaNi₂ by 2.9 Å, and another search could end elsewhere.", "Alone, the slab of LaNi₂ has rearranged, moving an atom of La by 2.8 Å, much as in the joined cell. Its bare levels are that slab's, and the work is measured against it.", "In the joined cell, through much of the slab of LaNi₂, some distances between neighbours have changed by about 0.3 Å beyond any strain, so it may no longer have the structure that is named."]}, "run_times": ["structure search with the learned potential PET-MAD and D3 (69 atoms): 194 s on 16 vCPUs (AMD EPYC).", "r²SCAN+rVV10 potentials and edges of a bulk crystal in our DFT code (4 atoms): 4 s on 16 vCPUs (AMD EPYC).", "HSE06 band edges of a bulk crystal in our DFT code (4 atoms): 8 s on 16 vCPUs (Intel Xeon).", "r²SCAN+rVV10 relaxation of a slab in our DFT code, 6 runs (21 to 69 atoms): 48 to 341 s each on 16 vCPUs (AMD EPYC, Intel Xeon).", "r²SCAN+rVV10 single point of a slab in our DFT code, 6 runs (21 to 69 atoms): 24 to 116 s each on 16 vCPUs (AMD EPYC).", "r²SCAN+rVV10 relaxation of a slab in our DFT code (21 atoms): 135 s on 16 vCPUs (AMD EPYC).", "r²SCAN+rVV10 single point of a slab in our DFT code (21 atoms): 89 s on 16 vCPUs (AMD EPYC)."]}